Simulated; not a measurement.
{"material": "Pna2₁ CdP₂(100) on I4/mmm Ca₄Sb₂O(001)", "family": "junctions of semiconductors and insulators", "design": {"substrate": "Ca4Sb2O", "film": "CdP2", "fit": 1}, "method": "One abrupt interface between two stoichiometric slabs in vacuum, at 0 K, with the film strained to the substrate. Indices are on the axes of each space group's standard setting. Each crystal was relaxed beforehand in r²SCAN+rVV10 in VASP. The learned potential PET-MAD ranked its faces and endings, and with D3 chose the arrangement, and but for magnetic metals and some other magnets set the film's thinning and inner displacements and each slab's far face, which DFT holds as they are. r²SCAN+rVV10 in our DFT code (PAW, 480 eV, dipole correction) relaxed up to 6 Å on each side of the interface, and the same atoms of each slab alone, for up to three pairs of endings. The values are those of the pair with the highest work of separation less the cost of its two cuts, which is the potential's less what the bare slabs gain in DFT. Band edges are those of the unstrained bulk crystals in HSE06, plus any spin–orbit shift from r²SCAN in VASP, lined up by the atoms' potentials in each slab's middle, and followed to the interface along any field there.", "check_against_measurements": {"summary": "The valence offsets were compared with published measurements on 103 pairs, whatever face was measured, and the conduction offsets on 40, many of them derived from measured gaps. They were 0.91 and 0.93 eV off (root mean square). Half of the valence offsets were within 0.38 eV, but 19 missed by over 1 eV, and the worst by 3.9 eV. Sorted afterwards, those with a face that is said to be made neutral by a partly filled plane, or with a warning of a field, did no better than predicting no change, and those with a gap of over 6 eV were about 1.2 eV off. The work and the dipole are unchecked. About a fifth of the library was added after this comparison: most of its magnets, ordered alloys and semimetals, every crystal of over 24 atoms, and those with Pr, Nd or a noble gas.", "properties": {"valence offset": {"bar": "missed, with a mean error in a change of 0.92 eV, against a bar of 0.35 and 1.76 for predicting no change", "least_change_taken_as_resolved": "0.95 eV"}, "conduction offset": {"bar": "missed, with a mean error in a change of 0.70 eV, against a bar of 0.35 and 1.42 for predicting no change", "least_change_taken_as_resolved": "0.95 eV"}}}, "known_limit": "Our DFT code often warns that a k-mesh, which is shifted off Γ, lacks the crystal's symmetry. For 107 bulk crystals with that warning, the HSE06 gaps were within 0.1 eV of VASP's. Its effect on the slabs is untested.", "warnings": ["Nothing tests how far the two crystals would react in time, or whether this interface could be grown. Other faces, endings or oxygen contents can give very different values."], "substrate": {"formula": "Ca4Sb2O", "space_group": "I4/mmm", "lattice_lengths_A": [4.679, 4.679, 16.253], "face": "(001)", "cells_in_the_ending": 1, "outer_planes_before_relaxing": "Ca, Sb at 0.4 Å, Ca₂O at 2.7 Å", "on_the_relaxed_bare_face": "each element's outermost atom lies at a depth of 0.0 Å for Ca, 0.2 Å for Sb and 2.5 Å for O", "hse06_gap_eV": 1.36, "r2scan_rvv10_gap_without_spin_orbit_coupling_eV": 1.24, "spin_orbit_coupling_included": true, "bare_ionisation_energy_eV": 4.02, "bare_electron_affinity_eV": 2.66}, "film": {"formula": "CdP2", "space_group": "Pna2_1", "lattice_lengths_A": [9.919, 5.402, 5.17], "face": "(100)", "cells_in_the_ending": 1, "outer_planes_before_relaxing": "Cd, P at 0.3 Å, P₂ at 1.5 Å, P at 2.7 Å", "on_the_relaxed_bare_face": "each element's outermost atom lies at a depth of 0.0 Å for P and 0.2 Å for Cd", "note": "The lattice lengths are the unstrained crystal's, and the bare levels the strained film's.", "hse06_gap_eV": 2.12, "r2scan_rvv10_gap_without_spin_orbit_coupling_eV": 1.6, "spin_orbit_coupling_included": true, "bare_ionisation_energy_eV": 5.0, "bare_electron_affinity_eV": 2.88}, "fit": "4 cells of CdP₂(100) on 5 of Ca₄Sb₂O(001), with [010] along [2-10], in 109.5 Å² and 201 atoms; the film is strained by +1.2% and −3.2% in the plane and +1.1% along its normal", "values": {"valence_offset_eV": -0.32, "conduction_offset_eV": 0.43, "work_of_separation_J_per_m2": 0.66, "shortest_distance_across_A": 2.86, "interface_dipole_eV": 0.65, "alignment": "straddling (type I), with the lower conduction edge in Ca₄Sb₂O and the higher valence edge in Ca₄Sb₂O"}, "standard_errors": {}, "definitions": {"valence_offset_eV": "The film's valence edge less the substrate's.", "conduction_offset_eV": "The film's conduction edge less the substrate's.", "work_of_separation_J_per_m2": "The energy to part the interface into two relaxed slabs, with the film still strained.", "shortest_distance_across_A": "The shortest distance between an atom of the substrate and one of the film.", "interface_dipole_eV": "How far joining raises the film's levels against the substrate's, from where a common vacuum level puts them."}, "search": ["the learned potential PET-MAD, with D3's dispersion, relaxed 32 placings, and has a work of separation of 0.74 J/m² for this one", "Ca₄Sb₂O ends, before relaxing and in one cell of its face, in Ca, Sb at 0.4 Å, Ca₂O at 2.7 Å", "CdP₂ ends, before relaxing and in one cell of its face, in Cd, P at 0.3 Å, P₂ at 1.5 Å, P at 2.7 Å"], "other_endings": [], "bonding": "shortest distance across 2.86 Å (P–Ca, the film's atom first); contacts within 1.17 times their covalent radii and 0.7 Å of both atoms' shortest: P–Ca 3.7 per nm² at 2.86–3.20 Å, Cd–Sb 3.7 per nm² at 2.94–3.12 Å, Cd–Ca 3.7 per nm² at 3.13–3.25 Å", "structure": {"cell_A": [[4.679, 9.358, 0.0], [-9.358, 4.679, 0.0], [0.0, 0.0, 56.0]], "symbols": "Ca Sb Ca Ca O Sb Ca Ca Sb Ca Ca O Sb Ca Ca Sb Ca Ca O Sb Ca Ca Sb Ca Ca O Sb Ca Ca Sb Ca Ca O Sb Ca Ca Sb Ca Ca O Sb Ca Ca Sb Ca Ca O Sb Ca Ca Sb Ca Ca O Sb Ca Ca Sb Ca Ca O Sb Ca Ca Sb Ca Ca O Sb Ca Ca Sb Ca Ca O Sb Ca Ca Sb Ca Ca O Sb Ca Ca Sb Ca Ca O Sb Ca Ca Sb Ca Ca O Sb Ca Ca Sb Ca Ca O Sb Ca Cd P P P P Cd Cd P P P P Cd Cd P P P P Cd Cd P P P P Cd Cd P P P P Cd Cd P P P P Cd Cd P P P P Cd Cd P P P P Cd Cd P P P P Cd Cd P P P P Cd Cd P P P P Cd Cd P P P P Cd Cd P P P P Cd Cd P P P P Cd Cd P P P P Cd Cd P P P P Cd", "substrate_atoms": 105, "positions_from_the_learned_potential_A": [[-4.68, 4.68, 7.21], [-2.34, 7.02, 7.45], [-2.34, 9.35, 9.74], [0.0, 7.02, 9.74], [-0.0, 9.36, 9.68], [-2.34, 7.02, 12.0], [-0.0, 9.36, 12.43], [-2.34, 7.02, 15.18], [-0.0, 9.36, 15.6], [-0.0, 7.02, 17.87], [-2.34, 9.36, 17.87], [-2.34, 7.02, 17.87], [-0.0, 9.36, 20.13], [-2.34, 7.02, 20.55], [-4.68, 4.68, 23.31], [-2.34, 7.02, 23.73], [-2.36, 4.7, 25.99], [-4.67, 7.01, 25.97], [-4.68, 4.73, 25.86], [-2.25, 7.05, 28.32], [0.1, 9.45, 28.61], [-4.68, 9.36, 7.21], [-2.34, 11.7, 7.45], [-7.02, 4.68, 9.74], [0.0, 11.7, 9.74], [-4.68, 4.68, 9.68], [-2.34, 11.7, 12.0], [-4.68, 4.68, 12.43], [-2.34, 11.7, 15.18], [-4.68, 4.68, 15.6], [-0.0, 11.7, 17.87], [-7.02, 4.68, 17.87], [-2.34, 11.7, 17.87], [-4.68, 4.68, 20.13], [-2.34, 11.7, 20.55], [-4.68, 9.36, 23.31], [-2.34, 11.7, 23.73], [-2.29, 9.38, 25.98], [-4.64, 11.66, 25.97], [-4.65, 9.32, 26.07], [-2.27, 11.77, 28.17], [-4.85, 4.87, 28.83], [-4.68, 14.04, 7.21], [-7.02, 7.02, 7.45], [-7.02, 9.35, 9.74], [-4.68, 7.02, 9.74], [-4.68, 9.36, 9.68], [-7.02, 7.02, 12.0], [-4.68, 9.36, 12.43], [-7.02, 7.02, 15.18], [-4.68, 9.36, 15.6], [-4.68, 7.02, 17.87], [2.34, 4.68, 17.87], [-7.02, 7.02, 17.87], [-4.68, 9.36, 20.13], [-7.02, 7.02, 20.55], [-9.36, 4.68, 23.31], [-7.02, 7.02, 23.73], [-7.02, 4.68, 25.96], [-0.04, 2.34, 25.96], [4.63, 9.33, 26.07], [-7.18, 7.0, 28.19], [-4.47, 9.35, 28.6], [0.0, 4.68, 7.21], [2.34, 7.02, 7.45], [2.34, 9.35, 9.74], [-4.68, 11.7, 9.74], [-4.68, 14.04, 9.68], [2.34, 7.02, 12.0], [4.68, 9.36, 12.43], [2.34, 7.02, 15.18], [4.68, 9.36, 15.6], [-4.68, 11.7, 17.87], [2.34, 9.36, 17.87], [2.34, 7.02, 17.87], [4.68, 9.36, 20.13], [2.34, 7.02, 20.55], [0.0, 4.68, 23.31], [2.34, 7.02, 23.73], [-7.01, 9.33, 25.99], [0.02, 7.0, 25.99], [-0.01, 4.68, 26.01], [2.4, 6.85, 28.29], [4.57, 9.21, 28.52], [0.0, 9.36, 7.21], [-2.34, 2.34, 7.45], [-2.34, 4.68, 9.74], [0.0, 2.34, 9.74], [-0.0, 4.68, 9.68], [-2.34, 2.34, 12.0], [-0.0, 4.68, 12.43], [-2.34, 2.34, 15.18], [-0.0, 4.68, 15.6], [-0.0, 2.34, 17.87], [-2.34, 4.68, 17.87], [-2.34, 2.34, 17.87], [-0.0, 4.68, 20.13], [-2.34, 2.34, 20.55], [0.0, 9.36, 23.31], [-2.34, 2.34, 23.73], [2.32, 9.35, 25.94], [-4.68, 2.39, 25.97], [0.03, 9.34, 26.01], [-2.41, 2.38, 28.22], [-0.01, 4.65, 28.59], [2.58, 9.14, 48.56], [0.28, 0.63, 48.79], [-0.16, 2.27, 47.44], [1.04, 10.77, 47.4], [-2.01, 2.25, 46.24], [-2.81, 4.67, 45.86], [-1.64, 1.17, 43.99], [3.86, 8.11, 43.62], [-0.08, 2.54, 42.46], [1.01, 10.56, 42.4], [-1.07, 4.07, 41.24], [-3.51, 3.28, 40.87], [2.34, 9.13, 38.98], [0.1, 0.56, 38.6], [-0.16, 2.37, 37.45], [1.09, 10.73, 37.39], [-1.99, 2.26, 36.23], [-2.81, 4.68, 35.85], [-1.66, 1.19, 33.97], [3.86, 8.17, 33.56], [-0.01, 2.53, 32.46], [0.91, 10.54, 32.46], [-0.85, 4.18, 31.29], [-3.15, 3.09, 30.94], [0.24, 4.46, 48.56], [2.62, 5.31, 48.79], [2.18, 6.95, 47.44], [-1.3, 6.1, 47.4], [0.33, 6.93, 46.24], [-0.47, 9.35, 45.86], [0.7, 5.85, 43.99], [1.52, 3.43, 43.62], [2.26, 7.22, 42.46], [-1.33, 5.88, 42.4], [1.27, 8.75, 41.24], [-1.17, 7.96, 40.87], [-0.0, 4.45, 38.98], [2.44, 5.24, 38.6], [2.18, 7.05, 37.45], [-1.25, 6.05, 37.39], [0.35, 6.94, 36.23], [-0.48, 9.36, 35.85], [0.78, 5.72, 34.11], [1.63, 3.37, 33.61], [2.12, 7.33, 32.6], [-1.24, 5.85, 32.57], [1.22, 8.81, 31.24], [-1.31, 7.81, 30.98], [-2.1, 11.48, 48.56], [-4.4, 2.97, 48.79], [-4.84, 4.61, 47.44], [-3.64, 13.11, 47.4], [-6.69, 4.59, 46.24], [-7.49, 7.01, 45.86], [-6.32, 3.51, 43.99], [-0.82, 10.45, 43.62], [-4.75, 4.88, 42.46], [-3.67, 12.9, 42.4], [-5.75, 6.41, 41.24], [-8.19, 5.62, 40.87], [-2.34, 11.47, 38.98], [-4.58, 2.9, 38.6], [-4.84, 4.71, 37.45], [-3.59, 13.07, 37.39], [-6.67, 4.6, 36.23], [-7.49, 7.02, 35.85], [-6.44, 3.61, 33.84], [-0.96, 10.52, 33.64], [-4.65, 4.82, 32.38], [-3.77, 12.88, 32.1], [-5.4, 6.48, 31.19], [-7.84, 5.89, 30.88], [-4.44, 6.8, 48.56], [-2.06, 7.65, 48.79], [-2.5, 9.29, 47.44], [-5.98, 8.43, 47.4], [-4.35, 9.27, 46.24], [-5.15, 11.68, 45.86], [-3.98, 8.19, 43.99], [-3.16, 5.77, 43.62], [-2.42, 9.56, 42.46], [-6.01, 8.22, 42.4], [-3.41, 11.09, 41.24], [-5.85, 10.3, 40.87], [-4.68, 6.79, 38.98], [-2.24, 7.58, 38.6], [-2.5, 9.39, 37.45], [-5.92, 8.39, 37.39], [-4.33, 9.28, 36.23], [-5.15, 11.7, 35.85], [-3.97, 8.13, 34.03], [-3.14, 5.71, 33.65], [-2.5, 9.55, 32.47], [-5.93, 8.25, 32.35], [-3.55, 10.96, 31.15], [-6.21, 10.46, 30.95]], "relaxed_positions_A": [[-4.68, 4.68, 7.21], [-2.34, 7.02, 7.45], [-2.34, 9.35, 9.74], [0.0, 7.02, 9.74], [-0.0, 9.36, 9.68], [-2.34, 7.02, 12.0], [0.0, 9.36, 12.43], [-2.34, 7.02, 15.18], [0.0, 9.36, 15.6], [0.0, 7.02, 17.87], [-2.34, 9.36, 17.87], [-2.34, 7.02, 17.87], [0.0, 9.36, 20.13], [-2.34, 7.02, 20.55], [-4.68, 4.68, 23.31], [-2.34, 7.02, 23.73], [-2.36, 4.7, 25.99], [-4.67, 7.02, 25.97], [-4.67, 4.73, 25.79], [-2.27, 7.05, 28.33], [0.11, 9.46, 28.65], [-4.68, 9.36, 7.21], [-2.34, 11.7, 7.45], [-7.02, 4.68, 9.74], [0.0, 11.7, 9.74], [-4.68, 4.68, 9.68], [-2.34, 11.7, 12.0], [-4.68, 4.68, 12.43], [-2.34, 11.7, 15.18], [-4.68, 4.68, 15.6], [0.0, 11.7, 17.87], [-7.02, 4.68, 17.87], [-2.34, 11.7, 17.87], [-4.68, 4.68, 20.13], [-2.34, 11.7, 20.55], [-4.68, 9.36, 23.31], [-2.34, 11.7, 23.73], [-2.29, 9.38, 25.98], [-4.64, 11.67, 25.97], [-4.65, 9.33, 26.04], [-2.25, 11.78, 28.13], [-4.87, 4.89, 28.89], [-4.68, 14.04, 7.21], [-7.02, 7.02, 7.45], [-7.02, 9.35, 9.74], [-4.68, 7.02, 9.74], [-4.68, 9.36, 9.68], [-7.02, 7.02, 12.0], [-4.68, 9.36, 12.43], [-7.02, 7.02, 15.18], [-4.68, 9.36, 15.6], [-4.68, 7.02, 17.87], [2.34, 4.68, 17.87], [-7.02, 7.02, 17.87], [-4.68, 9.36, 20.13], [-7.02, 7.02, 20.55], [-9.36, 4.68, 23.31], [-7.02, 7.02, 23.73], [-7.01, 4.69, 25.95], [-0.04, 2.35, 25.96], [4.63, 9.34, 26.05], [-7.17, 7.0, 28.2], [-4.46, 9.38, 28.61], [0.0, 4.68, 7.21], [2.34, 7.02, 7.45], [2.34, 9.35, 9.74], [-4.68, 11.7, 9.74], [-4.68, 14.04, 9.68], [2.34, 7.02, 12.0], [4.68, 9.36, 12.43], [2.34, 7.02, 15.18], [4.68, 9.36, 15.6], [-4.68, 11.7, 17.87], [2.34, 9.36, 17.87], [2.34, 7.02, 17.87], [4.68, 9.36, 20.13], [2.34, 7.02, 20.55], [0.0, 4.68, 23.31], [2.34, 7.02, 23.73], [-7.02, 9.33, 25.99], [0.01, 7.0, 26.0], [-0.01, 4.68, 25.93], [2.39, 6.88, 28.3], [4.59, 9.23, 28.5], [0.0, 9.36, 7.21], [-2.34, 2.34, 7.45], [-2.34, 4.68, 9.74], [0.0, 2.34, 9.74], [-0.0, 4.68, 9.68], [-2.34, 2.34, 12.0], [0.0, 4.68, 12.43], [-2.34, 2.34, 15.18], [0.0, 4.68, 15.6], [0.0, 2.34, 17.87], [-2.34, 4.68, 17.87], [-2.34, 2.34, 17.87], [0.0, 4.68, 20.13], [-2.34, 2.34, 20.55], [0.0, 9.36, 23.31], [-2.34, 2.34, 23.73], [2.32, 9.35, 25.95], [-4.68, 2.39, 25.95], [0.03, 9.34, 25.98], [-2.4, 2.38, 28.22], [0.01, 4.66, 28.68], [2.55, 9.09, 48.65], [0.26, 0.58, 48.88], [-0.18, 2.22, 47.53], [1.02, 10.73, 47.49], [-2.03, 2.21, 46.33], [-2.83, 4.62, 45.95], [-1.67, 1.13, 44.09], [3.84, 8.07, 43.71], [-0.1, 2.5, 42.56], [0.98, 10.51, 42.49], [-1.1, 4.03, 41.34], [-3.54, 3.24, 40.97], [2.32, 9.09, 39.07], [0.07, 0.52, 38.7], [-0.18, 2.33, 37.54], [1.07, 10.69, 37.48], [-2.01, 2.22, 36.32], [-2.84, 4.64, 35.95], [-1.69, 1.17, 34.04], [3.83, 8.14, 33.65], [-0.05, 2.52, 32.54], [0.88, 10.52, 32.52], [-0.88, 4.17, 31.36], [-3.18, 3.07, 30.97], [0.21, 4.41, 48.65], [2.6, 5.26, 48.88], [2.16, 6.9, 47.53], [-1.32, 6.05, 47.49], [0.31, 6.89, 46.33], [-0.49, 9.3, 45.95], [0.67, 5.81, 44.09], [1.5, 3.39, 43.71], [2.24, 7.18, 42.56], [-1.36, 5.84, 42.49], [1.24, 8.71, 41.34], [-1.2, 7.92, 40.97], [-0.02, 4.41, 39.07], [2.41, 5.2, 38.7], [2.15, 7.01, 37.54], [-1.27, 6.01, 37.48], [0.33, 6.9, 36.32], [-0.5, 9.32, 35.95], [0.76, 5.71, 34.17], [1.6, 3.34, 33.69], [2.09, 7.3, 32.65], [-1.28, 5.85, 32.64], [1.2, 8.8, 31.29], [-1.35, 7.81, 31.04], [-2.13, 11.43, 48.65], [-4.42, 2.92, 48.88], [-4.86, 4.56, 47.53], [-3.66, 13.07, 47.49], [-6.71, 4.55, 46.33], [-7.51, 6.96, 45.95], [-6.35, 3.47, 44.09], [-0.84, 10.41, 43.71], [-4.78, 4.84, 42.56], [-3.7, 12.85, 42.49], [-5.78, 6.37, 41.34], [-8.21, 5.58, 40.97], [-2.36, 11.43, 39.07], [-4.61, 2.86, 38.7], [-4.86, 4.67, 37.54], [-3.61, 13.02, 37.48], [-6.69, 4.56, 36.32], [-7.52, 6.98, 35.95], [-6.45, 3.56, 33.94], [-0.97, 10.46, 33.71], [-4.69, 4.8, 32.43], [-3.79, 12.85, 32.25], [-5.44, 6.47, 31.25], [-7.89, 5.8, 31.0], [-4.47, 6.75, 48.65], [-2.08, 7.6, 48.88], [-2.52, 9.24, 47.53], [-6.0, 8.39, 47.49], [-4.37, 9.23, 46.33], [-5.17, 11.64, 45.95], [-4.01, 8.15, 44.09], [-3.18, 5.73, 43.71], [-2.44, 9.52, 42.56], [-6.03, 8.17, 42.49], [-3.44, 11.05, 41.34], [-5.87, 10.26, 40.97], [-4.7, 6.75, 39.07], [-2.27, 7.54, 38.7], [-2.52, 9.35, 37.54], [-5.95, 8.35, 37.48], [-4.35, 9.24, 36.32], [-5.18, 11.66, 35.95], [-4.0, 8.08, 34.1], [-3.17, 5.67, 33.72], [-2.55, 9.52, 32.56], [-5.97, 8.23, 32.42], [-3.49, 10.98, 31.2], [-6.12, 10.47, 31.03]], "largest_force_eV_per_A": 0.051}, "run_times": ["structure search with the learned potential PET-MAD and D3 (201 atoms): 225 s on 16 vCPUs (Intel Xeon).", "r²SCAN+rVV10 potentials and edges of a bulk crystal in our DFT code, 2 runs (7 to 12 atoms): 7 to 9 s each on 16 vCPUs (AMD EPYC).", "HSE06 band edges of a bulk crystal in our DFT code, 2 runs (7 to 12 atoms): 9 to 13 s each on 16 vCPUs (AMD EPYC).", "r²SCAN+rVV10 relaxation of a slab in our DFT code, 3 runs (96 to 201 atoms): 36 to 1,221 s each on 16 vCPUs (AMD EPYC, Intel Xeon).", "r²SCAN+rVV10 single point of a slab in our DFT code, 3 runs (96 to 201 atoms): 42 to 253 s each on 16 vCPUs (AMD EPYC, Intel Xeon)."]}